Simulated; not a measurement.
{"property": "how strain changes a point defect's energies", "host": "α-quartz", "formula": "SiO2", "defect": "an interstitial C", "symbol": "C_i", "method": "Plane-wave PAW DFT, in a supercell of 144 sites with one k-point away from Γ, Gaussian smearing of 0.01 eV and no symmetry, at 0 K and without vibrations, dispersion or spin–orbit coupling. Each charge starts from its own lowest site, structure and spin, which a search of many sites, rebonded shapes and random moves had found in r²SCAN and HSE06, without strain. HSE06 relaxed the atoms to 0.005 eV/Å without strain, and to 0.01 at each strain of the series. DD-r²SCAN and r²SCAN each moved the atoms again, without strain. Each method has its own lattice and elastic constants, and its cutoff's middle is 510 eV in HSE06, 570 eV in DD-r²SCAN and 570 eV in r²SCAN. DD-r²SCAN is a dielectric-dependent global hybrid on r²SCAN, whose 41.7% of exact exchange is the inverse of r²SCAN's optical permittivity. G₀W₀ gives only the slope of the host's gap, on r²SCAN's orbitals and lattice and among 4×4×2 k-points, and warned that its gap or screening isn't converged. Each relaxed cell was searched for lower electronic states, with an open shell's net spin held. A strained one starts from the unstrained structure and magnetic order, so another form may come lower under strain. Dipoles come from the stress less the perfect supercell's, averaged over the defect's own symmetry. Charged formation energies have Kumagai and Oba's correction, with r²SCAN's static permittivity and its slope in the strain. Their dipoles take the band edge's own slope, in place of the program's estimated offset.", "known_error": "Against measurements, and as a share of their mean size, HSE06 missed the volumes of 12 dopants in Si, Ge, GaAs and diamond by 20% on average, the pressure shifts of 16 levels in Si, Ge, GaAs and InP by 19%, and the traceless dipoles of 6 defects in Si and diamond by 26%, with every clear sign right. Most of those levels' shifts are largely the band's own. No other host was checked, and so no oxide or nitride.", "definitions": "Strain and stress are positive in tension. The conventional cell's a lies along x and its b in the plane of x and y, and tensors are listed as xx, yy, zz, yz, xz and xy. The elastic dipole is minus the formation energy's slope in the strain, with the atoms' chemical potentials fixed. The relaxation volume is that energy's slope in the pressure, where 1 Å³ is 6.24 meV/GPa. It's the crystal's change of volume at a fixed number of sites. An atom's listed neighbours are only its nearest, and may leave out bonds that are over about a tenth longer. A charged defect's values depend on where its electrons go, and have the Fermi level tied to the valence band's top unless they name the conduction band. Where a strain splits either edge, dipoles and slopes take its mean, while the series takes the highest valence state and the lowest conduction one. Under biaxial strain the crystal is a film on the named plane with a free face, and under uniaxial stress a bar along the named direction with free sides, both by linear elasticity. Slopes are for the printed orientation under each equivalent plane or direction. The series takes at each sign the one that lowers the energy most, as if the defect could turn. Each charge is oriented and turned by itself, so the difference of two charges' printed slopes needn't be a level's. The values hold only for the printed form and its copies under the host's symmetry. Any form on an unlike site or along an unlike bond wasn't strained, though it can lie close in energy and have slopes of the other sign.", "notes": ["In this host relaxation volumes, and the slopes that follow from them, can depend on the supercell's size. In r²SCAN a larger supercell changed 5 of 14 tested states' relaxation volumes in this host by 12 to 26%.", "At the charges 0, -1 and -2 the added C has taken a site of O, and the atom between the sites is the O that it ousted.", "A charged state's volume from the pressure series' energies is rough in this host. A level that involves a strongly relaxed state can depend on the cell. ", "By the search it can also take the charge +1 and +2, at which it wasn't strained.", "All the methods share a supercell and k-point that needn't have the host's symmetry. Where an unpaired electron has nearly equal orbitals to choose from, that can pick one or turn the dipole.", "In HSE06 the relaxation volume of the charge -2 is 5.3 Å³ by the energies at the two pressures, against 2.8 by the stress, so it's unsure or changes quickly with the volume."], "host_crystal": {"space_group": "P3_221", "a_b_c_Å": {"HSE06": [4.982, 4.982, 5.467], "DD-r²SCAN": [4.904, 4.904, 5.392], "r²SCAN": [4.919, 4.919, 5.416]}, "volume_per_atom_Å3": {"HSE06": 13.06, "DD-r²SCAN": 12.48, "r²SCAN": 12.61}, "bulk_modulus_GPa": {"HSE06": 32, "DD-r²SCAN": 36, "r²SCAN": 38}, "elastic_constants_in_HSE06_GPa": {"C11": 87, "C12": -3, "C13": 7, "C14": 20, "C24": -20, "C33": 94, "C44": 55, "C56": 20, "C66": 45}, "band_gap_eV": {"HSE06": 7.7, "DD-r²SCAN": 10.63, "r²SCAN": 6.61}, "gap_under_pressure_meV_per_GPa": {"HSE06": 105.0, "DD-r²SCAN": 129.0, "r²SCAN": 93.1, "G₀W₀": 77.2}, "dipole_to_add_per_unit_charge_for_the_conduction_band_in_HSE06_eV": [3.5, 3.5, 3.0, 0.0, 0.0, 0.0]}, "states": [{"charge": 0, "net_spin_μB": 0, "structure_in_HSE06": {"point_group_within_0.1_Å": "1", "in_words": "One C has 1 O at 1.22 Å, and lies 0.17 Å from a site of O, which in the perfect crystal has 2 neighbours at a mean 1.61 Å. One O lies between the sites, with 1 C at 1.22 Å. The host's other largest moves are O by 0.31 Å.", "nearest_atoms_Å": ["O 0.36 0.46 0.18", "C -0.36 -0.46 -0.18", "O 1.47 -1.96 1.25"]}, "Bader_charges_and_volumes_in_HSE06": "C -0.35 e and 13.9 Å³; O -1.12 e and 15.2 Å³; the perfect host's O -1.68 e and 18.2 Å³; the perfect host's Si +3.35 e and 2.7 Å³", "elastic_dipole_eV": {"HSE06": [1.9, 6.1, 3.7, -0.9, 1.8, -1.3], "DD-r²SCAN": [2.1, 6.7, 4.1, -1.0, 2.3, -1.4], "r²SCAN": [2.4, 6.7, 4.4, -0.8, 2.5, -1.2]}, "relaxation_volume_Å3": {"HSE06": 19.4, "DD-r²SCAN": 19.3, "r²SCAN": 19.0}, "slopes_of_the_formation_energy": {"meV_per_%_of_biaxial_strain": {"(0 0 1)": {"HSE06": -74, "DD-r²SCAN": -81, "r²SCAN": -81}}, "meV_per_%_of_strain_under_uniaxial_stress": {"[1 0 0]": {"HSE06": -17, "DD-r²SCAN": -13, "r²SCAN": -12}, "[1 1 0]": {"HSE06": -27, "DD-r²SCAN": -24, "r²SCAN": -25}, "[0 1 0]": {"HSE06": -62, "DD-r²SCAN": -68, "r²SCAN": -65}}}}, {"charge": -1, "net_spin_μB": 1, "structure_in_HSE06": {"point_group_within_0.04_Å": "1", "in_words": "One C has 1 O at 1.33 Å and 2 Si at 1.82 Å, and lies 0.41 Å from a site of O, which in the perfect crystal has 2 neighbours at a mean 1.61 Å. One O lies between the sites, with 1 C at 1.33 Å and 1 Si at 1.86 Å. The host's other largest moves are O by 0.39 Å, Si by 0.31 Å and O by 0.30 Å. The largest moments, in μB, are 0.48 on C and 0.23 on O.", "nearest_atoms_Å": ["O 0.30 0.51 0.31", "C -0.30 -0.51 -0.31", "Si 0.18 1.75 1.69", "Si -1.34 0.02 -1.71", "Si 0.16 -2.19 0.23", "O 1.80 1.97 1.38", "O -2.30 1.22 -1.15"]}, "Bader_charges_and_volumes_in_HSE06": "C -0.94 e and 16.4 Å³; O -1.32 e and 13.7 Å³", "elastic_dipole_eV": {"HSE06": [2.5, 1.0, -1.2, -6.4, -0.5, -1.7], "DD-r²SCAN": [3.2, 1.9, -0.8, -6.8, -0.1, -1.9], "r²SCAN": [3.6, 2.5, -0.1, -6.3, 0.1, -1.7]}, "relaxation_volume_Å3": {"HSE06": 4.5, "DD-r²SCAN": 7.2, "r²SCAN": 9.2}, "relaxation_volume_with_the_Fermi_level_at_the_conduction_band_Å3": {"HSE06": -12.3, "DD-r²SCAN": -13.5, "r²SCAN": -5.7}, "slopes_of_the_formation_energy": {"meV_per_%_of_biaxial_strain": {"(0 0 1)": {"HSE06": -37, "DD-r²SCAN": -53, "r²SCAN": -61}}, "meV_per_%_of_strain_under_uniaxial_stress": {"[1 0 0]": {"HSE06": -49, "DD-r²SCAN": -58, "r²SCAN": -54}, "[1 1 0]": {"HSE06": 12, "DD-r²SCAN": 14, "r²SCAN": 6}, "[0 1 0]": {"HSE06": -15, "DD-r²SCAN": -23, "r²SCAN": -28}}}}, {"charge": -2, "net_spin_μB": 0, "structure_in_HSE06": {"point_group_within_0.1_Å": "1", "in_words": "One C has 1 O at 1.44 Å and 2 Si at 1.75 to 1.76 Å, and lies 0.53 Å from a site of O, which in the perfect crystal has 2 neighbours at a mean 1.61 Å. One O lies between the sites, with 1 C at 1.44 Å and 1 Si at 1.72 Å. The host's other largest moves are O by 0.50 Å, O by 0.43 Å and Si by 0.40 Å.", "nearest_atoms_Å": ["O 0.42 0.52 0.26", "C -0.42 -0.52 -0.26", "Si 0.18 1.62 1.56", "Si -1.33 -0.05 -1.68", "Si 0.07 -2.16 0.15", "O 1.82 1.97 1.39", "O -2.33 1.22 -1.31"]}, "Bader_charges_and_volumes_in_HSE06": "C -1.57 e and 19.0 Å³; O -1.37 e and 13.7 Å³", "elastic_dipole_eV": {"HSE06": [3.5, 0.7, -3.2, -7.3, -1.0, -1.2], "DD-r²SCAN": [4.3, 2.3, -2.6, -7.5, -1.0, -1.2], "r²SCAN": [4.8, 3.0, -1.9, -7.0, -1.0, -0.9]}, "relaxation_volume_Å3": {"HSE06": 2.8, "DD-r²SCAN": 7.3, "r²SCAN": 9.7}, "relaxation_volume_with_the_Fermi_level_at_the_conduction_band_Å3": {"HSE06": -30.8, "DD-r²SCAN": -34.0, "r²SCAN": -20.2}, "slopes_of_the_formation_energy": {"meV_per_%_of_biaxial_strain": {"(0 0 1)": {"HSE06": -46, "DD-r²SCAN": -71, "r²SCAN": -82}}, "meV_per_%_of_strain_under_uniaxial_stress": {"[1 0 0]": {"HSE06": -65, "DD-r²SCAN": -73, "r²SCAN": -69}, "[1 1 0]": {"HSE06": 7, "DD-r²SCAN": -1, "r²SCAN": -11}, "[0 1 0]": {"HSE06": -9, "DD-r²SCAN": -17, "r²SCAN": -23}}}}], "levels": [{"transition": "(0/-1)", "above_the_valence_band_eV": {"HSE06": 5.75, "DD-r²SCAN": 7.34, "r²SCAN": 4.71}, "growth_of_its_distance_from_the_valence_band_meV_per_GPa": {"HSE06": -93, "DD-r²SCAN": -76, "r²SCAN": -62}, "growth_of_its_distance_from_the_conduction_band_meV_per_GPa": {"HSE06": 198, "DD-r²SCAN": 205, "r²SCAN": 155}}, {"transition": "(-1/-2)", "above_the_valence_band_eV": {"HSE06": 6.88, "DD-r²SCAN": 8.82, "r²SCAN": 6.03}, "growth_of_its_distance_from_the_valence_band_meV_per_GPa": {"HSE06": -11, "DD-r²SCAN": 1, "r²SCAN": 3}, "growth_of_its_distance_from_the_conduction_band_meV_per_GPa": {"HSE06": 116, "DD-r²SCAN": 128, "r²SCAN": 90}}], "agreement_of_the_methods": "Each of the defect's volumes and slopes has 3 methods. Of the 21 that aren't close to zero, they differ on the sign of 2 (the uniaxial slope for the charge -2 on [1 1 0] and the shift of (-1/-2) from the valence band), and their range is a median 40% of the largest size. They differ on the order of the charges' volumes.", "series_in_HSE06": {"hydrostatic_pressure": {"volume_change_%": [-1.5, 0.0, 1.5], "pressure_GPa": [0.52, 0.0, -0.45], "band_gap_eV": [7.754, 7.702, 7.649], "charge_0": {"change_in_formation_energy_meV": [60, 0, -55], "mean_distance_from_C_to_its_1_nearest_O_Å": [1.22, 1.221, 1.221]}, "charge_-1": {"change_in_formation_energy_meV": [18, 0, -13], "mean_distance_from_C_to_its_1_nearest_O_Å": [1.33, 1.33, 1.331]}, "charge_-2": {"change_in_formation_energy_meV": [17, 0, -15], "mean_distance_from_C_to_its_1_nearest_O_Å": [1.434, 1.436, 1.438]}, "(0/-1)_above_the_valence_band_eV": [5.704, 5.746, 5.788], "(-1/-2)_above_the_valence_band_eV": [6.88, 6.881, 6.879]}, "biaxial_strain_on_(0 0 1)": {"strain_%": [-2.0, -1.0, 0.0, 1.0, 2.0], "stress_GPa": [-1.82, -0.88, 0.0, 0.78, 1.53], "volume_change_per_unit_strain": 1.85, "band_gap_eV": [7.834, 7.768, 7.702, 7.633, 7.55], "rise_of_the_valence_top_beyond_its_mean_slope_meV": [-1, -1, 0, 4, 21], "charge_0": {"change_in_formation_energy_meV": [158, 76, 0, -70, -133], "mean_distance_from_C_to_its_1_nearest_O_Å": [1.22, 1.221, 1.221, 1.221, 1.221]}, "charge_-1": {"change_in_formation_energy_meV": [96, 43, 0, -35, -70], "mean_distance_from_C_to_its_1_nearest_O_Å": [1.328, 1.329, 1.33, 1.331, 1.332]}, "charge_-2": {"change_in_formation_energy_meV": [128, 58, 0, -51, -113], "mean_distance_from_C_to_its_1_nearest_O_Å": [1.43, 1.433, 1.436, 1.438, 1.441]}, "(0/-1)_above_the_valence_band_eV": [5.685, 5.713, 5.746, 5.782, 5.81], "(-1/-2)_above_the_valence_band_eV": [6.912, 6.896, 6.881, 6.865, 6.837]}, "uniaxial_stress_along_[1 0 0]_unless_another_is_named": {"strain_%": [-1.0, 0.0, 1.0], "stress_GPa": [-0.8, 0.0, 0.8], "volume_change_per_unit_strain": 0.89, "band_gap_eV": [7.733, 7.702, 7.657], "rise_of_the_valence_top_beyond_its_mean_slope_meV": [0, 0, 13], "charge_0": {"direction": ["[1 0 0]", null, "[0 1 0]"], "change_in_formation_energy_meV": [17, 0, -62], "mean_distance_from_C_to_its_1_nearest_O_Å": [1.221, 1.221, 1.221]}, "charge_-1": {"direction": ["[1 1 0]", null, "[1 0 0]"], "change_in_formation_energy_meV": [-10, 0, -63], "mean_distance_from_C_to_its_1_nearest_O_Å": [1.33, 1.33, 1.331]}, "charge_-2": {"direction": ["[1 1 0]", null, "[1 0 0]"], "change_in_formation_energy_meV": [1, 0, -90], "mean_distance_from_C_to_its_1_nearest_O_Å": [1.434, 1.436, 1.436]}, "(0/-1)_above_the_valence_band_eV": [5.72, 5.746, 5.746], "(-1/-2)_above_the_valence_band_eV": [6.891, 6.881, 6.853]}}, "run_times": ["HSE06 relaxation and search for lower states of the perfect supercell, in the DFT code (144 atoms): 24 s on one H200.", "HSE06 relaxation and search for lower states, in the DFT code, 3 runs (145 atoms): 22 to 31 s each on one H200.", "HSE06 relaxations and searches for lower states under strain of the perfect supercell, in the DFT code, 2 runs (144 atoms): 36 to 37 s each on one H100.", "HSE06 relaxations and searches for lower states under strain of the perfect supercell, in the DFT code, 3 runs (144 atoms): 38 to 68 s each on one H200.", "HSE06 relaxations and searches for lower states under strain, in the DFT code, 3 runs (145 atoms): 134 to 150 s each on one H200.", "DD-r²SCAN relaxation and search for lower states of the perfect supercell, in the DFT code (144 atoms): 47 s on one H200.", "DD-r²SCAN relaxation and search for lower states, in the DFT code, 3 runs (145 atoms): 45 to 49 s each on one H200.", "r²SCAN relaxation and search for lower states of the perfect supercell, in the DFT code (144 atoms): 97 s on 8 vCPUs (AMD EPYC).", "r²SCAN relaxation and search for lower states, in the DFT code, 3 runs (145 atoms): 157 to 261 s each on 8 vCPUs (AMD EPYC)."]}